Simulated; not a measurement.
{"material": "F-43m CdTe(100) on Pm-3m Mg₃NF₃(100)", "family": "junctions of semiconductors and insulators", "design": {"substrate": "Mg3NF3", "film": "CdTe", "fit": 1}, "method": "One abrupt interface between two stoichiometric slabs in vacuum, at 0 K, with the film strained to the substrate. Indices are on the axes of each space group's standard setting. Each crystal was relaxed beforehand in r²SCAN+rVV10 in VASP. The learned potential PET-MAD ranked its faces and endings, and with D3 chose the arrangement, and but for magnetic metals and some other magnets set the film's thinning and inner displacements and each slab's far face, which DFT holds as they are. r²SCAN+rVV10 in our DFT code (PAW, 480 eV, dipole correction) relaxed up to 6 Å on each side of the interface, and the same atoms of each slab alone, for up to three pairs of endings. The values are those of the pair with the highest work of separation less the cost of its two cuts, which is the potential's less what the bare slabs gain in DFT. Band edges are those of the unstrained bulk crystals in HSE06, plus any spin–orbit shift from r²SCAN in VASP, lined up by the atoms' potentials in each slab's middle, and followed to the interface along any field there.", "check_against_measurements": {"summary": "The valence offsets were compared with published measurements on 103 pairs, whatever face was measured, and the conduction offsets on 40, many of them derived from measured gaps. They were 0.91 and 0.93 eV off (root mean square). Half of the valence offsets were within 0.38 eV, but 19 missed by over 1 eV, and the worst by 3.9 eV. Sorted afterwards, those with a face that is said to be made neutral by a partly filled plane, or with a warning of a field, did no better than predicting no change, and those with a gap of over 6 eV were about 1.2 eV off. The work and the dipole are unchecked. About a fifth of the library was added after this comparison: most of its magnets, ordered alloys and semimetals, every crystal of over 24 atoms, and those with Pr, Nd or a noble gas.", "properties": {"valence offset": {"bar": "missed, with a mean error in a change of 0.92 eV, against a bar of 0.35 and 1.76 for predicting no change", "least_change_taken_as_resolved": "0.95 eV"}, "conduction offset": {"bar": "missed, with a mean error in a change of 0.70 eV, against a bar of 0.35 and 1.42 for predicting no change", "least_change_taken_as_resolved": "0.95 eV"}}}, "known_limit": "Our DFT code often warns that a k-mesh, which is shifted off Γ, lacks the crystal's symmetry. For 107 bulk crystals with that warning, the HSE06 gaps were within 0.1 eV of VASP's. Its effect on the slabs is untested.", "warnings": ["Nothing tests how far the two crystals would react in time, or whether this interface could be grown. Other faces, endings or oxygen contents can give very different values."], "caution": "Some of these results are doubtful; see the notes after them.", "substrate": {"formula": "Mg3NF3", "space_group": "Pm-3m", "lattice_lengths_A": [4.181, 4.181, 4.181], "face": "(100)", "cells_in_the_ending": 1, "outer_planes_before_relaxing": "Mg₂NF, MgF₂ at 2.1 Å", "on_the_relaxed_bare_face": "each element's outermost atom lies at a depth of 0.0 Å for F, 0.2 Å for Mg and 0.2 Å for N", "hse06_gap_eV": 5.48, "r2scan_rvv10_gap_without_spin_orbit_coupling_eV": 4.52, "spin_orbit_coupling_included": false, "bare_ionisation_energy_eV": 6.04, "bare_electron_affinity_eV": 0.56}, "film": {"formula": "CdTe", "space_group": "F-43m", "lattice_lengths_A": [6.527, 6.527, 6.527], "face": "(100)", "cells_in_the_ending": 2, "outer_planes_before_relaxing": "Cd, Te₂ at 1.6 Å", "on_the_relaxed_bare_face": "each element's outermost atom lies at a depth of 0.0 Å for Cd and 0.0 Å for Te", "note": "The lattice lengths are the unstrained crystal's, and the bare levels the strained film's.", "hse06_gap_eV": 1.29, "r2scan_rvv10_gap_without_spin_orbit_coupling_eV": 1.17, "spin_orbit_coupling_included": true, "bare_ionisation_energy_eV": 5.33, "bare_electron_affinity_eV": 4.04}, "fit": "4 cells of CdTe(100) on 5 of Mg₃NF₃(100), with [01-1] along [012], in 87.4 Å² and 231 atoms; the film is strained by +1.3% and +1.3% in the plane and −1.8% along its normal", "values": {"valence_offset_eV": 1.71, "conduction_offset_eV": -2.48, "work_of_separation_J_per_m2": 0.47, "shortest_distance_across_A": 2.35, "interface_dipole_eV": 1.01, "alignment": "straddling (type I), with the lower conduction edge in CdTe and the higher valence edge in CdTe"}, "standard_errors": {}, "definitions": {"valence_offset_eV": "The film's valence edge less the substrate's.", "conduction_offset_eV": "The film's conduction edge less the substrate's.", "work_of_separation_J_per_m2": "The energy to part the interface into two relaxed slabs, with the film still strained.", "shortest_distance_across_A": "The shortest distance between an atom of the substrate and one of the film.", "interface_dipole_eV": "How far joining raises the film's levels against the substrate's, from where a common vacuum level puts them."}, "search": ["the learned potential PET-MAD, with D3's dispersion, relaxed 32 placings of 4 pairs of endings, and has a work of separation of 0.47 J/m² for this one", "Mg₃NF₃ ends, before relaxing and in one cell of its face, in Mg₂NF, MgF₂ at 2.1 Å", "CdTe(100) is made neutral by a partly filled outer plane, and ends, before relaxing and in 2 cells of its face, in Cd, Te₂ at 1.6 Å"], "other_endings": ["in the same DFT with Mg₃NF₃ ending in MgF₂, Mg₂NF at 2.1 Å, which ranks 0.14 J/m² behind: valence offset +0.75 eV, conduction offset −3.44 eV, dipole +0.76 eV and work of separation 0.33 J/m², with a bare ionisation energy of 5.32 eV for Mg₃NF₃ and Cd–F nearest across (its joined cell's furthest atom, of Cd, moved 1.87 Å; less sure, for a rearranged joined cell and a rearranged bare slab)", "in the same DFT with Mg₃NF₃ ending in MgF₂, Mg₂NF at 2.1 Å and CdTe ending in Te, Cd₂ at 1.6 Å, which ranks 0.56 J/m² behind: valence offset −0.91 eV, conduction offset −5.10 eV, dipole +0.05 eV and work of separation 0.16 J/m², with a bare ionisation energy of 5.32 eV for Mg₃NF₃, a bare ionisation energy of 6.28 eV for CdTe and Te–F nearest across (its joined cell's furthest atom, of Cd, moved 0.67 Å; less sure, for charge in r²SCAN's own bands)"], "bonding": "shortest distance across 2.35 Å (Cd–N, the film's atom first); contacts within 1.17 times their covalent radii and 0.7 Å of both atoms' shortest: Cd–N 2.3 per nm² at 2.35 Å, Cd–Mg 4.6 per nm² at 2.99–3.05 Å, Te–Mg 4.6 per nm² at 3.17–3.21 Å", "structure": {"cell_A": [[4.181, 8.362, 0.0], [-8.362, 4.181, 0.0], [0.0, 0.0, 56.0]], "symbols": "Mg F F Mg Mg N F Mg F F Mg Mg N F Mg F F Mg Mg N F Mg F F Mg Mg N F Mg F F Mg Mg N F Mg F F Mg Mg N F Mg F F Mg Mg N F Mg F F Mg Mg N F Mg F F Mg Mg N F Mg F F Mg Mg N F Mg F F Mg Mg N F Mg F F Mg Mg N F Mg F F Mg Mg N F Mg F F Mg Mg N F Mg F F Mg Mg N F Mg F F Mg Mg N F Mg F F Mg Mg N F Mg F F Mg Mg N F Mg F F Mg Mg N F Mg F F Mg Mg N F Mg F F Mg Mg N F Mg F F Mg Mg N F Mg F F Mg Mg N F Mg F F Mg Mg N F Mg F F Mg Mg N F Cd Te Te Cd Cd Te Te Cd Cd Te Te Cd Cd Te Te Cd Cd Te Te Cd Cd Te Te Cd Cd Te Te Cd Cd Te Te Cd Cd Te Te Cd Cd Te Te Cd Cd Te Te Cd Cd Te Te Cd Cd Te Te Cd Cd Te Te Cd", "substrate_atoms": 175, "positions_from_the_learned_potential_A": [[-2.09, 6.27, 7.4], [-2.1, 4.18, 7.33], [-4.19, 6.27, 7.33], [-4.18, 6.27, 9.42], [-2.1, 4.18, 9.42], [-2.09, 6.27, 9.45], [-4.18, 4.18, 9.46], [-2.09, 6.27, 11.54], [-2.09, 4.18, 11.54], [-4.18, 6.27, 11.54], [-4.18, 6.27, 13.64], [-2.09, 4.18, 13.64], [-2.09, 6.27, 13.64], [-4.18, 4.18, 13.64], [-2.09, 6.27, 15.73], [-2.09, 4.18, 15.73], [-4.18, 6.27, 15.73], [-4.18, 6.27, 17.82], [-2.09, 4.18, 17.82], [-2.09, 6.27, 17.82], [-4.18, 4.18, 17.82], [-2.09, 6.27, 19.91], [-2.09, 4.18, 19.91], [-4.18, 6.27, 19.91], [-4.18, 6.27, 22.01], [-2.09, 4.18, 22.0], [-2.1, 6.27, 22.01], [-4.19, 4.18, 21.99], [-2.15, 6.17, 24.12], [-2.12, 4.16, 24.06], [-4.21, 6.24, 24.12], [-4.13, 6.27, 26.57], [-2.04, 4.17, 26.43], [-2.09, 6.26, 26.2], [-4.21, 4.17, 26.42], [-2.09, 10.45, 7.4], [-2.1, 8.36, 7.33], [-4.19, 10.45, 7.33], [-4.18, 10.45, 9.42], [-2.1, 8.36, 9.42], [-2.09, 10.45, 9.45], [-4.18, 8.36, 9.46], [-2.09, 10.45, 11.54], [-2.09, 8.36, 11.54], [-4.18, 10.45, 11.54], [-4.18, 10.45, 13.64], [-2.09, 8.36, 13.64], [-2.09, 10.45, 13.64], [-4.18, 8.36, 13.64], [-2.09, 10.45, 15.73], [-2.09, 8.36, 15.73], [-4.18, 10.45, 15.73], [-4.18, 10.45, 17.82], [-2.09, 8.36, 17.82], [-2.09, 10.45, 17.82], [-4.18, 8.36, 17.82], [-2.09, 10.45, 19.91], [-2.09, 8.36, 19.91], [-4.18, 10.45, 19.91], [-4.18, 10.46, 22.01], [-2.1, 8.36, 22.02], [-2.09, 10.46, 22.01], [-4.18, 8.36, 22.0], [-2.14, 10.47, 24.11], [-2.17, 8.39, 24.1], [-4.14, 10.49, 24.13], [-4.21, 10.46, 26.54], [-2.09, 8.29, 26.09], [-2.03, 10.41, 26.33], [-4.18, 8.37, 26.44], [-6.28, 6.27, 7.4], [-6.28, 4.18, 7.33], [-0.0, 2.09, 7.33], [-0.0, 2.09, 9.42], [-6.28, 4.18, 9.42], [-6.28, 6.27, 9.45], [4.18, 8.36, 9.46], [-6.27, 6.27, 11.54], [-6.28, 4.18, 11.54], [-0.0, 2.09, 11.54], [0.0, 2.09, 13.64], [-6.27, 4.18, 13.64], [-6.27, 6.27, 13.64], [0.0, 0.0, 13.64], [-6.27, 6.27, 15.73], [-6.27, 4.18, 15.73], [0.0, 2.09, 15.73], [0.0, 2.09, 17.82], [-6.27, 4.18, 17.82], [-6.27, 6.27, 17.82], [0.0, 0.0, 17.82], [-6.27, 6.27, 19.91], [-6.27, 4.18, 19.91], [0.0, 2.09, 19.91], [0.01, 2.09, 22.0], [-6.27, 4.18, 21.99], [-6.26, 6.26, 22.01], [-8.35, 4.19, 21.99], [-6.21, 6.26, 24.12], [-6.27, 4.18, 24.21], [0.05, 2.06, 24.08], [-0.06, 2.1, 26.1], [-6.26, 4.18, 26.28], [-6.31, 6.32, 26.33], [-8.32, 4.19, 26.41], [2.09, 6.27, 7.4], [2.08, 4.18, 7.33], [-0.0, 6.27, 7.33], [-0.0, 6.27, 9.42], [2.09, 4.18, 9.42], [2.09, 6.27, 9.45], [-0.0, 4.18, 9.46], [2.09, 6.27, 11.54], [2.09, 4.18, 11.54], [-0.0, 6.27, 11.54], [0.0, 6.27, 13.64], [2.09, 4.18, 13.64], [2.09, 6.27, 13.64], [0.0, 4.18, 13.64], [2.09, 6.27, 15.73], [2.09, 4.18, 15.73], [0.0, 6.27, 15.73], [0.0, 6.27, 17.82], [2.09, 4.18, 17.82], [2.09, 6.27, 17.82], [0.0, 4.18, 17.82], [2.09, 6.27, 19.91], [2.09, 4.18, 19.91], [0.0, 6.27, 19.91], [0.0, 6.27, 22.04], [-6.26, 8.37, 22.02], [2.1, 6.28, 22.01], [0.01, 4.18, 22.01], [2.15, 6.38, 24.12], [-6.19, 8.34, 24.1], [0.0, 6.27, 24.08], [0.0, 6.27, 26.17], [2.1, 4.25, 26.09], [2.1, 6.29, 26.2], [0.03, 4.19, 26.01], [-2.09, 2.09, 7.4], [2.08, 8.36, 7.33], [-0.0, 10.45, 7.33], [-0.0, 10.45, 9.42], [2.09, 8.36, 9.42], [-2.09, 2.09, 9.45], [-0.0, 8.36, 9.46], [-2.09, 2.09, 11.54], [2.09, 8.36, 11.54], [-0.0, 10.45, 11.54], [-0.0, 10.45, 13.64], [2.09, 8.36, 13.64], [-2.09, 2.09, 13.64], [0.0, 8.36, 13.64], [-2.09, 2.09, 15.73], [2.09, 8.36, 15.73], [-0.0, 10.45, 15.73], [-0.0, 10.45, 17.82], [2.09, 8.36, 17.82], [-2.09, 2.09, 17.82], [0.0, 8.36, 17.82], [-2.09, 2.09, 19.91], [2.09, 8.36, 19.91], [-0.0, 10.45, 19.91], [-0.0, 10.45, 22.0], [2.09, 8.37, 22.0], [-2.09, 2.09, 21.99], [-0.01, 8.37, 22.01], [-2.09, 2.09, 24.08], [2.12, 8.39, 24.05], [-4.23, 2.13, 24.08], [-4.11, 2.08, 26.1], [2.05, 8.38, 26.44], [-2.08, 2.09, 26.15], [-0.02, 8.36, 26.01], [-2.09, 2.12, 48.67], [-0.91, 4.47, 48.67], [-5.35, 6.03, 48.67], [3.14, 7.34, 47.02], [1.05, 3.15, 47.02], [-0.01, 1.07, 45.4], [2.11, 5.24, 45.4], [-4.18, 8.38, 43.8], [0.0, 6.29, 43.8], [-1.04, 4.2, 42.2], [-5.22, 6.29, 42.2], [-3.13, 5.24, 40.6], [1.05, 3.15, 40.6], [0.0, 1.06, 38.99], [2.1, 5.24, 38.99], [-4.18, 8.38, 37.39], [0.0, 6.29, 37.39], [-1.04, 4.2, 35.79], [-5.22, 6.29, 35.79], [-3.13, 5.24, 34.18], [1.05, 3.15, 34.18], [-0.03, 1.1, 32.6], [2.03, 5.26, 32.58], [-2.09, 2.12, 30.91], [-6.27, 4.19, 31.07], [-0.76, 4.01, 29.25], [-4.45, 5.93, 29.61], [-6.83, 6.77, 28.6], [-4.18, 8.39, 48.67], [-3.0, 10.75, 48.67], [0.92, 8.12, 48.67], [-3.14, 5.25, 47.02], [-1.04, 9.43, 47.02], [-2.1, 7.34, 45.4], [-4.16, 3.15, 45.4], [-2.09, 2.11, 43.8], [-6.27, 4.2, 43.8], [-3.13, 10.47, 42.2], [1.05, 8.38, 42.2], [3.14, 7.33, 40.6], [-1.04, 9.43, 40.6], [-2.09, 7.33, 38.99], [-4.18, 3.15, 38.99], [-2.09, 2.11, 37.39], [-6.27, 4.2, 37.39], [-3.13, 10.47, 35.79], [1.05, 8.38, 35.79], [3.14, 7.33, 34.18], [-1.04, 9.43, 34.18], [-2.02, 7.32, 32.58], [-4.15, 3.12, 32.6], [-4.17, 8.38, 31.09], [0.01, 6.29, 30.84], [-3.9, 10.83, 29.59], [0.77, 8.57, 29.26], [-1.53, 9.96, 28.6]], "relaxed_positions_A": [[-2.09, 6.27, 7.4], [-2.1, 4.18, 7.33], [-4.19, 6.27, 7.33], [-4.18, 6.27, 9.42], [-2.1, 4.18, 9.42], [-2.09, 6.27, 9.45], [-4.18, 4.18, 9.46], [-2.09, 6.27, 11.54], [-2.09, 4.18, 11.54], [-4.18, 6.27, 11.54], [-4.18, 6.27, 13.64], [-2.09, 4.18, 13.64], [-2.09, 6.27, 13.64], [-4.18, 4.18, 13.64], [-2.09, 6.27, 15.73], [-2.09, 4.18, 15.73], [-4.18, 6.27, 15.73], [-4.18, 6.27, 17.82], [-2.09, 4.18, 17.82], [-2.09, 6.27, 17.82], [-4.18, 4.18, 17.82], [-2.09, 6.27, 19.91], [-2.09, 4.18, 19.91], [-4.18, 6.27, 19.91], [-4.18, 6.27, 22.01], [-2.09, 4.18, 22.0], [-2.1, 6.27, 22.01], [-4.19, 4.18, 22.0], [-2.14, 6.19, 24.12], [-2.12, 4.16, 24.07], [-4.22, 6.25, 24.15], [-4.14, 6.26, 26.49], [-2.05, 4.17, 26.39], [-2.09, 6.25, 26.19], [-4.22, 4.17, 26.41], [-2.09, 10.45, 7.4], [-2.1, 8.36, 7.33], [-4.19, 10.45, 7.33], [-4.18, 10.45, 9.42], [-2.1, 8.36, 9.42], [-2.09, 10.45, 9.45], [-4.18, 8.36, 9.46], [-2.09, 10.45, 11.54], [-2.09, 8.36, 11.54], [-4.18, 10.45, 11.54], [-4.18, 10.45, 13.64], [-2.09, 8.36, 13.64], [-2.09, 10.45, 13.64], [-4.18, 8.36, 13.64], [-2.09, 10.45, 15.73], [-2.09, 8.36, 15.73], [-4.18, 10.45, 15.73], [-4.18, 10.45, 17.82], [-2.09, 8.36, 17.82], [-2.09, 10.45, 17.82], [-4.18, 8.36, 17.82], [-2.09, 10.45, 19.91], [-2.09, 8.36, 19.91], [-4.18, 10.45, 19.91], [-4.18, 10.45, 22.01], [-2.09, 8.36, 22.02], [-2.1, 10.46, 22.01], [-4.18, 8.36, 22.01], [-2.12, 10.46, 24.11], [-2.15, 8.4, 24.1], [-4.14, 10.48, 24.16], [-4.22, 10.46, 26.48], [-2.09, 8.29, 26.1], [-2.04, 10.41, 26.33], [-4.18, 8.36, 26.4], [-6.28, 6.27, 7.4], [-6.28, 4.18, 7.33], [-0.0, 2.09, 7.33], [-0.0, 2.09, 9.42], [-6.28, 4.18, 9.42], [-6.28, 6.27, 9.45], [4.18, 8.36, 9.46], [-6.27, 6.27, 11.54], [-6.28, 4.18, 11.54], [-0.0, 2.09, 11.54], [0.0, 2.09, 13.64], [-6.27, 4.18, 13.64], [-6.27, 6.27, 13.64], [0.0, 0.0, 13.64], [-6.27, 6.27, 15.73], [-6.27, 4.18, 15.73], [0.0, 2.09, 15.73], [0.0, 2.09, 17.82], [-6.27, 4.18, 17.82], [-6.27, 6.27, 17.82], [0.0, 0.0, 17.82], [-6.27, 6.27, 19.91], [-6.27, 4.18, 19.91], [0.0, 2.09, 19.91], [0.0, 2.09, 22.0], [-6.27, 4.18, 21.99], [-6.27, 6.26, 22.01], [-8.35, 4.18, 22.0], [-6.23, 6.26, 24.11], [-6.27, 4.18, 24.23], [0.05, 2.06, 24.09], [-0.07, 2.1, 26.11], [-6.27, 4.18, 26.29], [-6.32, 6.31, 26.33], [-8.32, 4.19, 26.41], [2.09, 6.27, 7.4], [2.08, 4.18, 7.33], [-0.0, 6.27, 7.33], [-0.0, 6.27, 9.42], [2.09, 4.18, 9.42], [2.09, 6.27, 9.45], [-0.0, 4.18, 9.46], [2.09, 6.27, 11.54], [2.09, 4.18, 11.54], [-0.0, 6.27, 11.54], [0.0, 6.27, 13.64], [2.09, 4.18, 13.64], [2.09, 6.27, 13.64], [0.0, 4.18, 13.64], [2.09, 6.27, 15.73], [2.09, 4.18, 15.73], [0.0, 6.27, 15.73], [0.0, 6.27, 17.82], [2.09, 4.18, 17.82], [2.09, 6.27, 17.82], [0.0, 4.18, 17.82], [2.09, 6.27, 19.91], [2.09, 4.18, 19.91], [0.0, 6.27, 19.91], [-0.0, 6.27, 22.03], [-6.27, 8.37, 22.02], [2.1, 6.27, 22.01], [0.01, 4.18, 22.01], [2.13, 6.36, 24.12], [-6.21, 8.33, 24.1], [0.0, 6.27, 24.08], [0.0, 6.27, 26.19], [2.09, 4.25, 26.1], [2.09, 6.29, 26.19], [0.03, 4.18, 26.05], [-2.09, 2.09, 7.4], [2.08, 8.36, 7.33], [-0.0, 10.45, 7.33], [-0.0, 10.45, 9.42], [2.09, 8.36, 9.42], [-2.09, 2.09, 9.45], [-0.0, 8.36, 9.46], [-2.09, 2.09, 11.54], [2.09, 8.36, 11.54], [-0.0, 10.45, 11.54], [0.0, 10.45, 13.64], [2.09, 8.36, 13.64], [-2.09, 2.09, 13.64], [0.0, 8.36, 13.64], [-2.09, 2.09, 15.73], [2.09, 8.36, 15.73], [0.0, 10.45, 15.73], [0.0, 10.45, 17.82], [2.09, 8.36, 17.82], [-2.09, 2.09, 17.82], [0.0, 8.36, 17.82], [-2.09, 2.09, 19.91], [2.09, 8.36, 19.91], [0.0, 10.45, 19.91], [-0.0, 10.45, 22.0], [2.09, 8.37, 22.0], [-2.09, 2.09, 21.99], [-0.01, 8.37, 22.01], [-2.09, 2.09, 24.08], [2.12, 8.38, 24.06], [-4.23, 2.13, 24.09], [-4.11, 2.08, 26.11], [2.05, 8.37, 26.4], [-2.09, 2.09, 26.15], [-0.03, 8.36, 26.05], [-2.09, 2.11, 48.74], [-0.91, 4.47, 48.73], [-5.35, 6.03, 48.74], [3.13, 7.33, 47.08], [1.05, 3.15, 47.08], [-0.01, 1.07, 45.46], [2.11, 5.23, 45.46], [-4.18, 8.38, 43.86], [0.0, 6.29, 43.86], [-1.04, 4.2, 42.26], [-5.22, 6.29, 42.26], [-3.13, 5.24, 40.66], [1.05, 3.15, 40.66], [0.0, 1.06, 39.06], [2.09, 5.24, 39.06], [-4.18, 8.38, 37.45], [0.0, 6.29, 37.45], [-1.04, 4.2, 35.85], [-5.22, 6.29, 35.85], [-3.13, 5.24, 34.25], [1.05, 3.15, 34.25], [-0.03, 1.09, 32.66], [2.02, 5.26, 32.65], [-2.09, 2.1, 30.96], [-6.27, 4.2, 31.13], [-0.75, 3.99, 29.29], [-4.46, 5.93, 29.65], [-6.81, 6.76, 28.59], [-4.18, 8.39, 48.74], [-3.0, 10.74, 48.73], [0.92, 8.12, 48.74], [-3.14, 5.24, 47.08], [-1.04, 9.42, 47.08], [-2.1, 7.34, 45.46], [-4.17, 3.14, 45.46], [-2.09, 2.11, 43.86], [-6.27, 4.2, 43.86], [-3.13, 10.47, 42.26], [1.05, 8.38, 42.26], [3.14, 7.33, 40.66], [-1.04, 9.42, 40.66], [-2.09, 7.33, 39.06], [-4.18, 3.15, 39.06], [-2.09, 2.11, 37.45], [-6.27, 4.2, 37.45], [-3.13, 10.47, 35.85], [1.05, 8.38, 35.85], [3.14, 7.33, 34.25], [-1.04, 9.42, 34.25], [-2.02, 7.32, 32.65], [-4.15, 3.12, 32.66], [-4.18, 8.38, 31.16], [0.0, 6.28, 30.89], [-3.89, 10.82, 29.65], [0.76, 8.57, 29.29], [-1.55, 9.97, 28.58]], "largest_force_eV_per_A": 0.01}, "notes_on_the_results": {"warnings": ["CdTe's bare levels, and so the dipole, are those of its partly filled plane, and may be far from a real surface's. So may the line-up, where the crystals hardly bond.", "Alone, the slab of CdTe has rearranged, moving an atom of Cd by 1.5 Å. Its bare levels are that slab's, and the work is measured against it."]}, "run_times": ["structure search with the learned potential PET-MAD and D3 (231 atoms): 403 s on 16 vCPUs (AMD EPYC).", "r²SCAN+rVV10 potentials and edges of a bulk crystal in our DFT code, 2 runs (2 to 7 atoms): 4 to 17 s each on 16 vCPUs (AMD EPYC, Intel Xeon).", "HSE06 band edges of a bulk crystal in our DFT code, 2 runs (2 to 7 atoms): 4 to 9 s each on 16 vCPUs (AMD EPYC, Intel Xeon).", "r²SCAN+rVV10 relaxation of a slab in our DFT code, 7 runs (56 to 231 atoms): 70 to 1,148 s each on 16 vCPUs (AMD EPYC, Intel Xeon).", "r²SCAN+rVV10 single point of a slab in our DFT code, 7 runs (56 to 231 atoms): 30 to 601 s each on 16 vCPUs (AMD EPYC, Intel Xeon)."]}